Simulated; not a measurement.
{"formula": "KAgPO4", "space_group": "Pna2_1", "property": "Bader charges", "method": {"name": "r²SCAN, with Bader's analysis of the density", "program": "our DFT code", "known_error": "In our tests on over 100 crystals, our DFT code's and VASP's mean charges of an element differed by 0.01 e in the median, and by about 0.3 e at most, in perchlorates, where our DFT code's match a calculation with all the electrons."}, "notes": ["Sites are numbered by element in the order of the structure's list, and are given only where an element's atoms differ by 0.05 e or more.", "A Bader charge is not an oxidation state: in a salt it's usually smaller, and in an alloy it also counts how the atoms share the space.", "Our own script averages the atoms' charges, and gives any maximum of the density on a bond between two like atoms of a non-metal or metalloid to those atoms.", "The remaining notes are on the crystal's structure and ground state.", "r²SCAN can choose the wrong magnetic order, or give one to a crystal that really has none."], "caution": "The crystal's structure or ground state is in some doubt; see the notes after the results.", "values": {"mean_charges_e": {"K": 0.88, "Ag": 1.01, "P": 3.83, "O": -1.43}, "charges_of_unlike_sites_e": {"O1": -1.32, "O2": -1.44, "O3": -1.53, "O4": -1.43}, "mean_basin_volumes_Å3": {"K": 19.1, "Ag": 17.8, "P": 3.0, "O": 16.2}}, "structure": {"cell": {"a": 8.574, "b": 8.916, "c": 5.517}, "sites": [["K", "4a", 0.0113, 0.2122, 0], ["Ag", "4a", 0.1632, 0.4484, 0.4494], ["P", "4a", 0.2306, 0.5486, 0.9712], ["O", "4a", 0.0691, 0.5284, 0.1152], ["O", "4a", 0.1512, 0.0363, 0.6799], ["O", "4a", 0.2331, 0.6928, 0.8273], ["O", "4a", 0.25, 0.4104, 0.8036]], "relaxed_in": "r²SCAN", "starting_structure": "a guess, made by putting other elements into another crystal's structure, and relaxing or resizing it with learned potentials"}, "ground_state": {"method": "r²SCAN", "program": "our DFT code", "energy_above_hull_meV_per_atom": 11, "magnetic_order": "antiferromagnetic"}, "notes_on_the_results": {"notes": ["The remaining notes are on the crystal's structure and ground state.", "In r²SCAN, a gap as narrow as this crystal's is often half the real one, or less."]}, "run_times": {"this_property": ["Our DFT code, r²SCAN single point with Bader charges (28 atoms, 90 k-points, spin-polarised): 96 s on 16 vCPUs (Intel Xeon)."]}}